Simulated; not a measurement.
{"material": "F-43m InAs(110) on Ia-3 Dy₂O₃(110)", "family": "junctions of semiconductors and insulators", "design": {"substrate": "Dy2O3", "film": "InAs", "fit": 1}, "method": "One abrupt interface between two stoichiometric slabs in vacuum, at 0 K, with the film strained to the substrate. Indices are on the axes of each space group's standard setting. Each crystal was relaxed beforehand in r²SCAN+rVV10 in VASP. The learned potential PET-MAD ranked its faces and endings, and with D3 chose the arrangement, and but for magnetic metals and some other magnets set the film's thinning and inner displacements and each slab's far face, which DFT holds as they are. r²SCAN+rVV10 in our DFT code (PAW, 480 eV, dipole correction) relaxed up to 6 Å on each side of the interface, and the same atoms of each slab alone, for up to three pairs of endings. The values are those of the pair with the highest work of separation less the cost of its two cuts, which is the potential's less what the bare slabs gain in DFT. Band edges are those of the unstrained bulk crystals in HSE06, plus any spin–orbit shift from r²SCAN in VASP, lined up by the atoms' potentials in each slab's middle, and followed to the interface along any field there.", "check_against_measurements": {"summary": "The valence offsets were compared with published measurements on 103 pairs, whatever face was measured, and the conduction offsets on 40, many of them derived from measured gaps. They were 0.91 and 0.93 eV off (root mean square). Half of the valence offsets were within 0.38 eV, but 19 missed by over 1 eV, and the worst by 3.9 eV. Sorted afterwards, those with a face that is said to be made neutral by a partly filled plane, or with a warning of a field, did no better than predicting no change, and those with a gap of over 6 eV were about 1.2 eV off. The work and the dipole are unchecked. About a fifth of the library was added after this comparison: most of its magnets, ordered alloys and semimetals, every crystal of over 24 atoms, and those with Pr, Nd or a noble gas.", "properties": {"valence offset": {"bar": "missed, with a mean error in a change of 0.92 eV, against a bar of 0.35 and 1.76 for predicting no change", "least_change_taken_as_resolved": "0.95 eV"}, "conduction offset": {"bar": "missed, with a mean error in a change of 0.70 eV, against a bar of 0.35 and 1.42 for predicting no change", "least_change_taken_as_resolved": "0.95 eV"}}}, "known_limit": "Where our DFT code holds a lanthanide's 4f shell in the core, it uses pslibrary's PAW files with an added f projector. That projector was set by agreement with VASP, so a repeat in VASP isn't wholly independent. Our DFT code often warns that a k-mesh, which is shifted off Γ, lacks the crystal's symmetry. For 107 bulk crystals with that warning, the HSE06 gaps were within 0.1 eV of VASP's. Its effect on the slabs is untested.", "warnings": ["The 4f electrons of Dy are held in the core, as for a trivalent atom, by pslibrary's PAW files with an added f projector that was set by agreement with VASP.", "Only those faces of Dy₂O₃ that have small cells were tried, so it may have one of lower energy.", "Nothing tests how far the two crystals would react in time, or whether this interface could be grown. Other faces, endings or oxygen contents can give very different values."], "caution": "Some of these results are doubtful; see the notes after them.", "substrate": {"formula": "Dy2O3", "space_group": "Ia-3", "lattice_lengths_A": [10.57, 10.57, 10.57], "face": "(110)", "cells_in_the_ending": 1, "outer_planes_before_relaxing": "Dy₃O₃, DyO₃ at 0.4 Å, DyO₃ at 1.9 Å, Dy₃O₂ at 2.2 Å", "on_the_relaxed_bare_face": "each element's outermost atom lies at a depth of 0.0 Å for O and 0.0 Å for Dy", "hse06_gap_eV": 5.49, "r2scan_rvv10_gap_without_spin_orbit_coupling_eV": 4.43, "spin_orbit_coupling_included": true, "bare_ionisation_energy_eV": 5.86, "bare_electron_affinity_eV": 0.37}, "film": {"formula": "InAs", "space_group": "F-43m", "lattice_lengths_A": [6.088, 6.088, 6.088], "face": "(110)", "cells_in_the_ending": 1, "outer_planes_before_relaxing": "InAs, InAs at 2.2 Å", "on_the_relaxed_bare_face": "each element's outermost atom lies at a depth of 0.0 Å for As and 0.7 Å for In", "note": "The lattice lengths are the unstrained crystal's, and the bare levels the strained film's.", "hse06_gap_eV": 0.29, "r2scan_rvv10_gap_without_spin_orbit_coupling_eV": 0.12, "spin_orbit_coupling_included": true, "bare_ionisation_energy_eV": 5.15, "bare_electron_affinity_eV": 4.86}, "fit": "6 cells of InAs(110) on 2 of Dy₂O₃(110), with [1-1-1] along [001], in 158.0 Å² and 332 atoms; the film is strained by +0.2% and +0.2% in the plane and −0.1% along its normal", "values": {"valence_offset_eV": 2.41, "conduction_offset_eV": -2.8, "work_of_separation_J_per_m2": 0.67, "shortest_distance_across_A": 2.18, "interface_dipole_eV": 1.7, "alignment": "straddling (type I), with the lower conduction edge in InAs and the higher valence edge in InAs"}, "standard_errors": {}, "definitions": {"valence_offset_eV": "The film's valence edge less the substrate's.", "conduction_offset_eV": "The film's conduction edge less the substrate's.", "work_of_separation_J_per_m2": "The energy to part the interface into two relaxed slabs, with the film still strained.", "shortest_distance_across_A": "The shortest distance between an atom of the substrate and one of the film.", "interface_dipole_eV": "How far joining raises the film's levels against the substrate's, from where a common vacuum level puts them."}, "search": ["the learned potential PET-MAD, with D3's dispersion, relaxed 64 placings of 2 pairs of endings, and has a work of separation of 0.73 J/m² for this one", "Dy₂O₃ ends, before relaxing and in one cell of its face, in Dy₃O₃, DyO₃ at 0.4 Å, DyO₃ at 1.9 Å, Dy₃O₂ at 2.2 Å", "InAs ends, before relaxing and in one cell of its face, in InAs, InAs at 2.2 Å", "the potential has no spin, and was given Y in place of Dy"], "other_endings": ["in the same DFT with Dy₂O₃ ending in DyO₃, Dy₃O₂ at 0.4 Å, O at 0.6 Å, Dy₃O₃ at 2.1 Å, which ranks 0.07 J/m² behind: valence offset +2.43 eV, conduction offset −2.77 eV, dipole +1.52 eV and work of separation 0.60 J/m², with a bare ionisation energy of 6.06 eV for Dy₂O₃ and In–O nearest across (its joined cell's furthest atom, of In, moved 0.97 Å)"], "bonding": "shortest distance across 2.18 Å (In–O, the film's atom first); contacts within 1.17 times their covalent radii and 0.7 Å of both atoms' shortest: In–O 3.2 per nm² at 2.18–2.34 Å, As–Dy 5.1 per nm² at 2.90–3.39 Å, In–Dy 1.3 per nm² at 3.42–3.71 Å", "structure": {"cell_A": [[6.102, 8.63, 0.0], [-12.205, 8.63, 0.0], [0.0, 0.0, 56.0]], "symbols": "O Dy O O Dy Dy O O Dy O Dy O O O Dy Dy O O O Dy O Dy O O Dy Dy O O Dy O Dy O O O Dy Dy O O O Dy O Dy O O Dy Dy O O Dy O Dy O O O Dy Dy O O O Dy O Dy O O Dy Dy O O Dy O Dy O O O Dy Dy O O O Dy O Dy O O Dy Dy O O Dy O Dy O O O Dy Dy O O O Dy O Dy O O Dy Dy O O Dy O Dy O O O Dy Dy O O O Dy O Dy O O Dy Dy O O Dy O Dy O O O Dy Dy O O O Dy O Dy O O Dy Dy O O Dy O Dy O O O Dy Dy O O O Dy O Dy O O Dy Dy O O Dy O Dy O O O Dy Dy O O O Dy O Dy O O Dy Dy O O Dy O Dy O O O Dy Dy O O O Dy In As In As In As In As In As In As In As In As In As In As In As In As In As In As In As In As In As In As In As In As In As In As In As In As In As In As In As In As In As In As In As In As In As In As In As In As In As In As In As In As In As In As In As In As In As In As In As In As In As In As In As In As In As In As In As In As In As In As In As In As In As In As In As In As In As In As", "substrate_atoms": 200, "positions_from_the_learned_potential_A": [[0.85, 4.25, 7.39], [-7.9, 8.84, 7.58], [-8.38, 10.96, 7.45], [-5.56, 14.55, 7.61], [1.54, 2.22, 7.76], [4.6, 6.52, 7.79], [2.44, 6.97, 7.65], [-3.71, 10.58, 7.96], [-1.24, 4.16, 7.93], [-9.94, 8.65, 8.0], [1.72, 5.34, 9.1], [5.24, 7.82, 9.34], [-6.96, 9.44, 9.4], [-8.17, 13.85, 9.38], [-7.8, 11.62, 9.49], [-1.71, 7.25, 9.42], [-5.61, 12.01, 9.64], [2.08, 3.1, 9.68], [-0.47, 5.39, 9.64], [-4.74, 9.89, 9.74], [-0.73, 8.53, 11.05], [4.37, 6.62, 11.17], [2.05, 6.43, 11.13], [-0.46, 2.31, 11.32], [-1.51, 4.32, 11.39], [-7.63, 8.63, 11.4], [-5.63, 14.96, 11.46], [-8.16, 10.84, 11.62], [-10.47, 10.65, 11.62], [-5.36, 8.7, 11.71], [-1.33, 7.41, 13.02], [-5.63, 11.86, 13.09], [-8.16, 14.2, 13.1], [-0.47, 5.25, 13.18], [1.72, 5.67, 13.26], [-4.38, 9.99, 13.26], [2.05, 3.46, 13.33], [0.85, 7.83, 13.41], [-11.35, 9.44, 13.42], [-7.82, 12.01, 13.5], [3.9, 8.62, 14.81], [-4.77, 13.08, 14.88], [-2.32, 6.71, 14.89], [-8.43, 10.47, 15.04], [4.58, 6.47, 15.13], [1.53, 2.16, 15.13], [-0.73, 2.48, 15.21], [2.32, 6.24, 15.36], [1.72, 8.49, 15.37], [-6.95, 12.95, 15.45], [-4.38, 9.57, 16.75], [2.2, 3.51, 16.83], [-0.85, 5.11, 16.84], [-11.21, 9.49, 16.92], [-1.72, 7.27, 16.99], [-7.82, 11.59, 16.99], [0.47, 7.7, 17.07], [5.11, 7.37, 17.15], [-6.58, 9.72, 17.16], [1.33, 5.53, 17.23], [-6.83, 12.86, 18.54], [1.33, 2.3, 18.62], [-4.05, 10.74, 18.63], [2.58, 6.61, 18.77], [-7.63, 8.63, 18.86], [-1.53, 4.32, 18.86], [-8.68, 10.65, 18.95], [-2.05, 6.52, 19.09], [-7.43, 14.96, 19.1], [0.73, 4.4, 19.18], [-7.44, 11.76, 20.51], [0.46, 7.54, 20.57], [-11.19, 9.84, 20.58], [-6.56, 9.57, 20.6], [-4.4, 10.02, 20.77], [1.75, 5.66, 20.73], [5.14, 7.77, 20.8], [-5.23, 12.17, 20.99], [-8.3, 13.78, 20.84], [-1.74, 7.72, 20.94], [1.0, 4.25, 22.36], [-7.77, 8.72, 22.31], [-8.49, 10.93, 22.3], [-5.34, 14.77, 22.62], [-10.68, 10.71, 22.62], [4.56, 6.52, 22.65], [2.32, 6.78, 22.71], [-3.82, 10.57, 22.99], [-1.28, 4.26, 22.86], [-9.96, 8.57, 22.97], [1.82, 5.2, 24.18], [5.33, 8.01, 24.18], [-6.68, 9.58, 23.96], [-8.16, 13.44, 23.83], [-7.87, 11.44, 24.37], [-1.71, 7.3, 24.37], [-5.65, 11.91, 25.03], [-10.11, 11.3, 24.76], [-0.29, 5.73, 24.48], [-4.78, 9.79, 24.74], [-2.2, 12.88, 7.39], [1.26, 8.84, 7.58], [0.77, 10.96, 7.45], [-2.51, 5.92, 7.61], [-1.51, 10.85, 7.76], [-4.55, 6.52, 7.79], [-6.71, 6.97, 7.65], [-0.66, 1.95, 7.96], [-4.29, 12.79, 7.93], [-0.79, 8.65, 8.0], [-7.43, 5.34, 9.1], [-3.91, 7.82, 9.34], [2.19, 9.44, 9.4], [-5.12, 5.22, 9.38], [1.35, 11.62, 9.49], [-4.76, 15.88, 9.42], [-2.56, 3.38, 9.64], [-0.97, 11.73, 9.68], [-3.52, 14.02, 9.64], [-1.69, 1.25, 9.74], [-9.89, 8.53, 11.05], [-4.78, 6.62, 11.17], [-7.1, 6.43, 11.13], [-3.51, 10.94, 11.32], [-4.56, 12.95, 11.39], [1.52, 8.63, 11.4], [-2.58, 6.33, 11.46], [1.0, 10.84, 11.62], [-1.32, 10.65, 11.62], [3.79, 8.7, 11.71], [-10.48, 7.41, 13.02], [-2.58, 3.23, 13.09], [-5.11, 5.57, 13.1], [-3.53, 13.88, 13.18], [-7.43, 5.67, 13.26], [-1.33, 1.36, 13.26], [-1.0, 12.09, 13.33], [-8.3, 7.83, 13.41], [-2.2, 9.44, 13.42], [-4.77, 3.38, 13.5], [-5.25, 8.62, 14.81], [-1.72, 4.45, 14.88], [-5.38, 15.34, 14.89], [0.73, 10.47, 15.04], [-4.58, 6.47, 15.13], [-1.53, 10.79, 15.13], [-3.78, 11.11, 15.21], [-6.83, 6.24, 15.36], [-7.43, 8.49, 15.37], [-3.9, 4.32, 15.45], [-1.33, 0.94, 16.75], [-0.85, 12.14, 16.83], [-3.9, 13.74, 16.84], [-2.05, 9.49, 16.92], [-4.77, 15.9, 16.99], [1.33, 11.59, 16.99], [-8.68, 7.7, 17.07], [-4.05, 7.37, 17.15], [2.58, 9.72, 17.16], [-1.72, 14.16, 17.23], [-3.78, 4.23, 18.54], [-1.72, 10.93, 18.62], [-1.0, 2.11, 18.63], [-6.58, 6.61, 18.77], [1.53, 8.63, 18.86], [-4.58, 12.95, 18.86], [0.47, 10.65, 18.95], [-5.11, 15.15, 19.09], [-4.38, 6.33, 19.1], [-2.32, 13.03, 19.18], [-4.35, 3.1, 20.5], [-8.68, 7.52, 20.55], [-2.1, 9.91, 20.6], [2.59, 9.56, 20.65], [-1.32, 1.36, 20.71], [-7.44, 5.65, 20.72], [-4.07, 7.78, 20.85], [-2.15, 3.56, 20.87], [-5.24, 5.11, 20.91], [-4.77, 16.28, 20.96], [-2.3, 12.99, 22.32], [1.32, 8.76, 22.37], [0.67, 11.01, 22.3], [-2.33, 6.23, 22.54], [-1.54, 10.83, 22.65], [-4.58, 6.44, 22.65], [-6.8, 6.73, 22.66], [-0.71, 1.99, 22.77], [-4.41, 12.81, 23.06], [-0.89, 8.67, 22.97], [-1.31, 13.87, 24.19], [-3.98, 7.71, 24.39], [2.25, 9.48, 24.17], [-5.13, 5.23, 24.61], [1.29, 11.57, 24.4], [-4.83, 15.94, 24.39], [-2.72, 3.38, 24.11], [-0.95, 11.77, 24.5], [-3.42, 14.13, 24.76], [-1.84, 1.31, 24.47], [-0.5, 8.61, 47.88], [1.1, 10.54, 48.61], [0.66, 11.78, 46.31], [-1.88, 12.49, 46.19], [-0.37, 8.21, 44.04], [1.16, 10.38, 44.1], [0.65, 11.79, 41.92], [-1.89, 12.5, 41.92], [-4.43, 6.75, 39.77], [1.16, 10.34, 39.77], [0.65, 11.79, 37.62], [-3.92, 5.31, 37.62], [-0.37, 8.19, 35.48], [1.16, 10.34, 35.47], [0.65, 11.79, 33.33], [-1.89, 12.5, 33.33], [-0.38, 8.19, 31.22], [1.07, 10.41, 31.15], [0.6, 11.95, 29.03], [-1.97, 12.55, 28.88], [-0.32, 8.51, 27.57], [1.35, 10.39, 27.07], [-6.6, 12.92, 47.88], [-5.0, 14.85, 48.61], [-5.44, 16.1, 46.31], [4.23, 8.18, 46.19], [-6.47, 12.53, 44.04], [-4.95, 14.69, 44.1], [-5.45, 16.1, 41.92], [4.21, 8.19, 41.92], [1.67, 2.44, 39.77], [-4.94, 14.66, 39.77], [-5.45, 16.1, 37.62], [-10.03, 9.62, 37.62], [-6.47, 12.51, 35.48], [-4.94, 14.66, 35.47], [-5.45, 16.1, 33.33], [4.21, 8.19, 33.33], [-6.41, 12.41, 31.1], [-4.88, 14.57, 31.29], [-5.41, 16.27, 29.41], [4.22, 8.05, 29.5], [-6.27, 12.77, 26.93], [-5.26, 15.12, 27.14], [3.57, 10.04, 47.88], [-0.93, 3.35, 48.61], [-1.37, 4.59, 46.31], [-3.91, 5.3, 46.19], [3.7, 9.65, 44.04], [-0.88, 3.18, 44.1], [-1.38, 4.59, 41.92], [-3.92, 5.31, 41.92], [-0.37, 8.19, 39.77], [-0.87, 3.15, 39.77], [-1.38, 4.59, 37.62], [0.14, 6.75, 37.62], [3.7, 9.63, 35.48], [-0.87, 3.15, 35.47], [-1.38, 4.59, 33.33], [-3.92, 5.31, 33.33], [3.6, 9.78, 31.37], [-0.89, 3.21, 31.12], [-1.5, 4.58, 28.9], [-4.0, 5.44, 28.74], [3.78, 9.88, 27.84], [-0.91, 3.13, 26.74], [-2.54, 14.36, 47.88], [-7.03, 7.66, 48.61], [-7.47, 8.91, 46.31], [-10.01, 9.62, 46.19], [-2.4, 13.96, 44.04], [-6.98, 7.5, 44.1], [-7.49, 8.91, 41.92], [-10.03, 9.62, 41.92], [-6.47, 12.51, 39.77], [-6.98, 7.47, 39.77], [-7.49, 8.91, 37.62], [-5.96, 11.06, 37.62], [-2.4, 13.94, 35.48], [-6.98, 7.47, 35.47], [-7.49, 8.91, 33.33], [-10.03, 9.62, 33.33], [-2.34, 13.92, 31.14], [-6.96, 7.48, 31.12], [-7.43, 8.8, 28.86], [-9.94, 9.69, 28.96], [-2.83, 14.34, 27.05], [-7.19, 7.64, 26.47], [1.53, 2.85, 47.88], [3.14, 4.78, 48.61], [2.7, 6.03, 46.31], [0.16, 6.74, 46.19], [1.67, 2.46, 44.04], [3.19, 4.62, 44.1], [2.69, 6.03, 41.92], [0.14, 6.75, 41.92], [3.7, 9.63, 39.77], [3.2, 4.59, 39.77], [2.69, 6.03, 37.62], [4.21, 8.19, 37.62], [1.67, 2.44, 35.48], [3.2, 4.59, 35.47], [2.69, 6.03, 33.33], [0.14, 6.75, 33.33], [1.67, 2.42, 31.15], [-8.94, 13.13, 31.28], [2.77, 5.87, 29.13], [0.22, 6.59, 29.16], [1.68, 2.71, 26.92], [3.28, 4.8, 26.85], [-4.57, 7.17, 47.88], [-2.97, 9.1, 48.61], [-3.41, 10.34, 46.31], [-5.95, 11.06, 46.19], [-4.44, 6.77, 44.04], [-2.91, 8.94, 44.1], [-3.42, 10.35, 41.92], [-5.96, 11.06, 41.92], [-2.4, 13.94, 39.77], [-2.91, 8.91, 39.77], [-3.42, 10.35, 37.62], [-1.89, 12.5, 37.62], [-4.43, 6.75, 35.48], [-2.91, 8.91, 35.47], [-3.42, 10.35, 33.33], [-5.96, 11.06, 33.33], [-4.42, 6.73, 31.08], [-2.9, 8.9, 31.17], [-3.34, 10.3, 28.98], [-5.89, 11.0, 28.88], [-4.73, 6.59, 26.27], [-2.8, 8.78, 26.87]], "relaxed_positions_A": [[0.85, 4.25, 7.39], [-7.9, 8.84, 7.58], [-8.38, 10.96, 7.45], [-5.56, 14.55, 7.61], [1.54, 2.22, 7.76], [4.6, 6.52, 7.79], [2.44, 6.97, 7.65], [-3.71, 10.58, 7.96], [-1.24, 4.16, 7.93], [-9.94, 8.65, 8.0], [1.72, 5.34, 9.1], [5.24, 7.82, 9.34], [-6.96, 9.44, 9.4], [-8.17, 13.85, 9.38], [-7.8, 11.62, 9.49], [-1.71, 7.25, 9.42], [-5.61, 12.01, 9.64], [2.08, 3.1, 9.68], [-0.47, 5.39, 9.64], [-4.74, 9.89, 9.74], [-0.73, 8.53, 11.05], [4.37, 6.62, 11.17], [2.05, 6.43, 11.13], [-0.46, 2.31, 11.32], [-1.51, 4.32, 11.39], [-7.63, 8.63, 11.4], [-5.63, 14.96, 11.46], [-8.16, 10.84, 11.62], [-10.47, 10.65, 11.62], [-5.36, 8.7, 11.71], [-1.33, 7.41, 13.02], [-5.63, 11.86, 13.09], [-8.16, 14.2, 13.1], [-0.47, 5.25, 13.18], [1.72, 5.67, 13.26], [-4.38, 9.99, 13.26], [2.05, 3.46, 13.33], [0.85, 7.83, 13.41], [-11.35, 9.44, 13.42], [-7.82, 12.01, 13.5], [3.9, 8.62, 14.81], [-4.77, 13.08, 14.88], [-2.32, 6.71, 14.89], [-8.43, 10.47, 15.04], [4.58, 6.47, 15.13], [1.53, 2.16, 15.13], [-0.73, 2.48, 15.21], [2.32, 6.24, 15.36], [1.72, 8.49, 15.37], [-6.95, 12.95, 15.45], [-4.38, 9.57, 16.75], [2.2, 3.51, 16.83], [-0.85, 5.11, 16.84], [-11.21, 9.49, 16.92], [-1.72, 7.27, 16.99], [-7.82, 11.59, 16.99], [0.47, 7.7, 17.07], [5.11, 7.37, 17.15], [-6.58, 9.72, 17.16], [1.33, 5.53, 17.23], [-6.83, 12.86, 18.54], [1.33, 2.3, 18.62], [-4.05, 10.74, 18.63], [2.58, 6.61, 18.77], [-7.63, 8.63, 18.86], [-1.53, 4.32, 18.86], [-8.68, 10.65, 18.95], [-2.05, 6.52, 19.09], [-7.43, 14.96, 19.1], [0.73, 4.4, 19.18], [-7.44, 11.76, 20.5], [0.46, 7.53, 20.56], [-11.19, 9.84, 20.57], [-6.56, 9.57, 20.6], [-4.4, 10.03, 20.77], [1.75, 5.66, 20.72], [5.14, 7.78, 20.78], [-5.23, 12.18, 20.98], [-8.3, 13.78, 20.84], [-1.74, 7.73, 20.93], [1.02, 4.25, 22.34], [-7.77, 8.73, 22.29], [-8.48, 10.94, 22.29], [-5.34, 14.78, 22.61], [-10.68, 10.71, 22.61], [4.56, 6.53, 22.63], [2.33, 6.79, 22.69], [-3.82, 10.58, 22.96], [-1.27, 4.27, 22.83], [-9.95, 8.58, 22.95], [1.83, 5.21, 24.15], [5.34, 8.02, 24.14], [-6.68, 9.58, 23.94], [-8.15, 13.46, 23.82], [-7.86, 11.44, 24.34], [-1.71, 7.3, 24.34], [-5.65, 11.92, 25.01], [-10.1, 11.33, 24.74], [-0.29, 5.72, 24.44], [-4.76, 9.8, 24.71], [-2.2, 12.88, 7.39], [1.26, 8.84, 7.58], [0.77, 10.96, 7.45], [-2.51, 5.92, 7.61], [-1.51, 10.85, 7.76], [-4.55, 6.52, 7.79], [-6.71, 6.97, 7.65], [-0.66, 1.95, 7.96], [-4.29, 12.79, 7.93], [-0.79, 8.65, 8.0], [-7.43, 5.34, 9.1], [-3.91, 7.82, 9.34], [2.19, 9.44, 9.4], [-5.12, 5.22, 9.38], [1.35, 11.62, 9.49], [-4.76, 15.88, 9.42], [-2.56, 3.38, 9.64], [-0.97, 11.73, 9.68], [-3.52, 14.02, 9.64], [-1.69, 1.25, 9.74], [-9.89, 8.53, 11.05], [-4.78, 6.62, 11.17], [-7.1, 6.43, 11.13], [-3.51, 10.94, 11.32], [-4.56, 12.95, 11.39], [1.52, 8.63, 11.4], [-2.58, 6.33, 11.46], [1.0, 10.84, 11.62], [-1.32, 10.65, 11.62], [3.79, 8.7, 11.71], [-10.48, 7.41, 13.02], [-2.58, 3.23, 13.09], [-5.11, 5.57, 13.1], [-3.53, 13.88, 13.18], [-7.43, 5.67, 13.26], [-1.33, 1.36, 13.26], [-1.0, 12.09, 13.33], [-8.3, 7.83, 13.41], [-2.2, 9.44, 13.42], [-4.77, 3.38, 13.5], [-5.25, 8.62, 14.81], [-1.72, 4.45, 14.88], [-5.38, 15.34, 14.89], [0.73, 10.47, 15.04], [-4.58, 6.47, 15.13], [-1.53, 10.79, 15.13], [-3.78, 11.11, 15.21], [-6.83, 6.24, 15.36], [-7.43, 8.49, 15.37], [-3.9, 4.32, 15.45], [-1.33, 0.94, 16.75], [-0.85, 12.14, 16.83], [-3.9, 13.74, 16.84], [-2.05, 9.49, 16.92], [-4.77, 15.9, 16.99], [1.33, 11.59, 16.99], [-8.68, 7.7, 17.07], [-4.05, 7.37, 17.15], [2.58, 9.72, 17.16], [-1.72, 14.16, 17.23], [-3.78, 4.23, 18.54], [-1.72, 10.93, 18.62], [-1.0, 2.11, 18.63], [-6.58, 6.61, 18.77], [1.53, 8.63, 18.86], [-4.58, 12.95, 18.86], [0.47, 10.65, 18.95], [-5.11, 15.15, 19.09], [-4.38, 6.33, 19.1], [-2.32, 13.03, 19.18], [-4.35, 3.09, 20.49], [-8.68, 7.51, 20.53], [-2.1, 9.91, 20.59], [2.59, 9.56, 20.65], [-1.32, 1.36, 20.71], [-7.44, 5.65, 20.71], [-4.07, 7.78, 20.84], [-2.16, 3.56, 20.87], [-5.25, 5.1, 20.9], [-4.77, 16.29, 20.96], [-2.3, 12.99, 22.32], [1.31, 8.76, 22.35], [0.67, 11.01, 22.29], [-2.33, 6.24, 22.51], [-1.54, 10.84, 22.64], [-4.59, 6.44, 22.62], [-6.81, 6.74, 22.64], [-0.71, 2.0, 22.76], [-4.41, 12.81, 23.06], [-0.89, 8.67, 22.95], [-1.31, 13.87, 24.18], [-3.97, 7.74, 24.34], [2.26, 9.5, 24.13], [-5.13, 5.24, 24.59], [1.29, 11.58, 24.37], [-4.83, 15.95, 24.37], [-2.7, 3.4, 24.11], [-0.95, 11.78, 24.49], [-3.42, 14.13, 24.75], [-1.83, 1.33, 24.47], [-0.49, 8.59, 47.89], [1.12, 10.52, 48.62], [0.68, 11.76, 46.32], [-1.86, 12.48, 46.2], [-0.35, 8.19, 44.05], [1.17, 10.36, 44.11], [0.67, 11.77, 41.94], [-1.87, 12.48, 41.94], [-4.42, 6.73, 39.79], [1.18, 10.33, 39.79], [0.67, 11.77, 37.64], [-3.91, 5.29, 37.64], [-0.35, 8.17, 35.49], [1.18, 10.33, 35.49], [0.67, 11.77, 33.34], [-1.87, 12.48, 33.34], [-0.37, 8.17, 31.23], [1.07, 10.4, 31.16], [0.62, 11.94, 29.02], [-1.96, 12.54, 28.85], [-0.34, 8.5, 27.56], [1.34, 10.37, 27.04], [-6.59, 12.9, 47.89], [-4.98, 14.83, 48.62], [-5.42, 16.08, 46.32], [4.24, 8.16, 46.2], [-6.45, 12.51, 44.05], [-4.93, 14.67, 44.11], [-5.43, 16.08, 41.94], [4.23, 8.17, 41.94], [1.69, 2.42, 39.79], [-4.92, 14.64, 39.79], [-5.43, 16.08, 37.64], [-10.01, 9.61, 37.64], [-6.45, 12.49, 35.49], [-4.92, 14.64, 35.49], [-5.43, 16.08, 33.34], [4.23, 8.17, 33.34], [-6.4, 12.39, 31.1], [-4.86, 14.55, 31.3], [-5.38, 16.25, 29.4], [4.24, 8.04, 29.5], [-6.28, 12.77, 26.92], [-5.29, 15.13, 27.11], [3.58, 10.03, 47.89], [-0.91, 3.33, 48.62], [-1.35, 4.57, 46.32], [-3.89, 5.28, 46.2], [3.72, 9.63, 44.05], [-0.86, 3.16, 44.11], [-1.37, 4.58, 41.94], [-3.91, 5.29, 41.94], [-0.35, 8.17, 39.79], [-0.86, 3.13, 39.79], [-1.37, 4.58, 37.64], [0.16, 6.73, 37.64], [3.72, 9.61, 35.49], [-0.86, 3.13, 35.49], [-1.37, 4.58, 33.34], [-3.91, 5.29, 33.34], [3.61, 9.75, 31.37], [-0.87, 3.18, 31.15], [-1.51, 4.56, 28.94], [-4.0, 5.44, 28.73], [3.76, 9.87, 27.84], [-0.91, 3.13, 26.76], [-2.52, 14.34, 47.89], [-7.02, 7.64, 48.62], [-7.46, 8.89, 46.32], [-10.0, 9.6, 46.2], [-2.38, 13.95, 44.05], [-6.96, 7.48, 44.11], [-7.47, 8.89, 41.94], [-10.01, 9.61, 41.94], [-6.45, 12.49, 39.79], [-6.96, 7.45, 39.79], [-7.47, 8.89, 37.64], [-5.94, 11.04, 37.64], [-2.38, 13.93, 35.49], [-6.96, 7.45, 35.49], [-7.47, 8.89, 33.34], [-10.01, 9.61, 33.34], [-2.32, 13.88, 31.13], [-6.95, 7.45, 31.14], [-7.41, 8.77, 28.88], [-9.92, 9.68, 28.94], [-2.87, 14.34, 27.02], [-7.2, 7.63, 26.48], [1.55, 2.83, 47.89], [3.15, 4.77, 48.62], [2.71, 6.01, 46.32], [0.17, 6.72, 46.2], [1.68, 2.44, 44.05], [3.21, 4.6, 44.11], [2.7, 6.01, 41.94], [0.16, 6.73, 41.94], [3.72, 9.61, 39.79], [3.21, 4.57, 39.79], [2.7, 6.01, 37.64], [4.23, 8.17, 37.64], [1.69, 2.42, 35.49], [3.21, 4.57, 35.49], [2.7, 6.01, 33.34], [0.16, 6.73, 33.34], [1.69, 2.39, 31.15], [-8.93, 13.12, 31.29], [2.78, 5.86, 29.14], [0.22, 6.57, 29.16], [1.68, 2.75, 26.91], [3.29, 4.83, 26.85], [-4.55, 7.15, 47.89], [-2.95, 9.08, 48.62], [-3.39, 10.33, 46.32], [-5.93, 11.04, 46.2], [-4.42, 6.75, 44.05], [-2.9, 8.92, 44.11], [-3.4, 10.33, 41.94], [-5.94, 11.04, 41.94], [-2.38, 13.93, 39.79], [-2.89, 8.89, 39.79], [-3.4, 10.33, 37.64], [-1.87, 12.48, 37.64], [-4.42, 6.73, 35.49], [-2.89, 8.89, 35.49], [-3.4, 10.33, 33.34], [-5.94, 11.04, 33.34], [-4.41, 6.7, 31.09], [-2.9, 8.88, 31.19], [-3.34, 10.28, 28.99], [-5.89, 10.99, 28.87], [-4.72, 6.63, 26.22], [-2.8, 8.79, 26.85]], "largest_force_eV_per_A": 0.012}, "notes_on_the_results": {"warnings": ["r²SCAN all but closes InAs's gap, so its edges are less sure."]}, "run_times": ["structure search with the learned potential PET-MAD and D3 (332 atoms): 1,667 s on 16 vCPUs (AMD EPYC).", "r²SCAN+rVV10 potentials and edges of a bulk crystal in our DFT code, 2 runs (2 to 40 atoms): 4 to 9 s each on 16 vCPUs (AMD EPYC).", "HSE06 band edges of a bulk crystal in our DFT code (40 atoms): 116 s on 60 vCPUs (AMD EPYC).", "HSE06 band edges of a bulk crystal in our DFT code (2 atoms): 6 s on 16 vCPUs (AMD EPYC).", "r²SCAN+rVV10 relaxation of a slab in our DFT code, 2 runs (332 atoms): 1,970 to 2,028 s each on 60 vCPUs (Intel Xeon).", "r²SCAN+rVV10 single point of a slab in our DFT code, 2 runs (332 atoms): 740 to 745 s each on 60 vCPUs (AMD EPYC, Intel Xeon).", "r²SCAN+rVV10 relaxation of a slab in our DFT code, 3 runs (132 to 200 atoms): 137 to 262 s each on 16 vCPUs (AMD EPYC, Intel Xeon).", "r²SCAN+rVV10 single point of a slab in our DFT code, 3 runs (132 to 200 atoms): 96 to 130 s each on 16 vCPUs (AMD EPYC)."]}